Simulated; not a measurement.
{"film": "amorphous InGaZnO₄ (cooled at 3 K/ps)", "defect": "one F in place of an O", "series": "F atoms in place of O in amorphous InGaZnO₄ (cooled at 3 K/ps), from site to site", "method": "Plane-wave PAW DFT in our DFT code, at the one k-point (¼, ¼, ¼) and at the film's own fixed lattice. r²SCAN found the structures, with the middle of a smooth cutoff at 330 eV in the searches and then at 540 eV. HSE06, DD-PBE0 and HISS are single points at those structures, at 510 eV. DD-PBE0 has 1/ε∞ = 0.275 of exact exchange, by the film's calculated ε∞, and HISS is a double range-separated hybrid. An even number of electrons was relaxed without spin, and then tested for a lower magnetic state in r²SCAN, but not in the hybrids. \"HSE06, relaxed\" is no single point, but has each structure converged again in HSE06. At each charge DFT relaxed starting structures about the site. Where a first round of those gave a form of the wanted sort, with an even number of electrons, a learned potential proposed more. The lowest form of that sort was taken, which needn't be the lowest in the cell. Where hops were searched, it then settled, step by step, into any lower minimum that it reaches with its charge kept, either over less than 0.2 eV or, if that minimum is no hop away, by a way no higher than its lowest hop. The film wasn't annealed about it. At +1 it's the ion F⁻ at the chosen O's site, or within 2.5 Å of it. At −1, r²SCAN searched for a form that traps two further electrons on metals, of which one lies within 4.2 Å of that site or of the ion. Where there is none, or the level (+1/−1) lies over the conduction edge, it's a shallow donor as far as this search shows, and any such trap is at most metastable. Its starts had the ion at or beside its site, so that form and level are for an ion that has had no time to diffuse away. Parting into a neutral vacancy and a distant ion is often lower, and is estimated apart, where both were calculated. That adds the vacancy's formation energy to that of the added ion that is its cell's lowest in r²SCAN, with no interaction or barrier. Charge 0 wasn't searched, since all three traps of one electron that we tested gave it to the band in a larger cell. A hop moves the defect by over 1.5 Å, or changes which anions are bonded to each other. It keeps its charge all the way, and in r²SCAN has a barrier back of at least 0.15 eV. Ways on which the charge leaves for a band weren't aimed at, and don't count. A move of under 2.5 Å counts only if the ion both loses a metal and gains one. Changing places with an O was hardly searched. A hop may only cross the void that it's in, and leaving that can take several times as much, so the lowest doesn't show how mobile it is. Its hops were aimed at places between the film's atoms. Most leave its own site vacant, though an O may move in. Those by way of a second vacancy, which may be far lower, weren't searched. A hop's barrier is r²SCAN's highest saddle over the start, with no zero-point energy or correction for images. Where it has several, those within 0.1 eV of that one were tested too, and some lower ones, as where its prefactor is large. Its rate adds the waiting time over any of them that lengthens the wait by a quarter or more in some method. An untested one may still be the slowest. A rate is along that one way, and counts no time in any minimum but the start. A hop's end may fall further. A single hop may be undone, so these aren't the activation energies of diffusion. Climbing-image nudged elastic bands (NEBs) ran towards the likeliest neighbouring minima. A saddle was sought at each hump, and any that converged was relaxed down both sides, until saddles, or NEBs with no hump, joined the two ends, or a few rounds had run. The lowest hops found are given, with each sort of end in turn. Rates are from harmonic transition-state theory with quantum modes and no thermal expansion, times Skodje and Truhlar's tunnelling factor for a parabolic barrier. A prefactor is one saddle's rate divided by exp(−barrier/kT), so it includes the zero-point energy, which the barrier leaves out. Every method's rate has r²SCAN's prefactor, in which any other mode within 15 cm⁻¹ of zero counts as 15. The modes are the whole cell's, at the lower cutoff. Structures and charges are r²SCAN's. A way that was still unjoined after a few rounds of NEBs was dropped, unless those put it under every joined hop, in which case more were run. In, Ga and Zn count as bonded to O, F or N within 2.65, 2.35 and 2.5 Å, and to Cl within 0.35 more. Two anions are bonded within 2.1 Å, or 2.3 with Cl. A metal's count of O leaves out an added O₂. Its bond to O is broken or made if it passes that length by 0.15 Å on both sides.", "film's_making": "The film is modelled by 8 cubic, periodic and stoichiometric cells of 168 atoms, with no surface and no hydrogen of their own. A learned potential cooled each from a melt, at 3 K/ps from 1,900 to 700 K, at no pressure. r²SCAN relaxed the cells to zero pressure, though a cube keeps a shear stress of about 1 GPa, and aged them: it put a vacancy (neutral, and +2) or a proton at each O, or a hydride beside each metal atom, relaxed, undid that and relaxed again, and kept any form that was over 0.04 eV lower with no O–O or metal–metal bond. A wider search can still find lower ones. A sputtered or ALD film isn't made so, and its structure may differ.", "known_errors": "At 14 sites of seven such defects in two compositions, r²SCAN's search was repeated with about twice the starts and paths. Two, of F and Cl in an O's place, found lower starts and hadn't ended. Of the others' 14 lowest barriers, eight stayed within 0.05 eV, and six fell, by 3 to 23%, so a lower hop is often missed. Converged again in cells four times as large, in r²SCAN at the lower cutoff, 13 barriers moved by 0.06 eV (root mean square; 4% of their mean), and one of them by about 20%. Another, which moves 26 atoms, didn't converge there. At the same structures, 94 r²SCAN barriers, none of them O₂'s, differed in VASP by 0.05 eV (root mean square; 4% of their mean), and the oxide ion's by 9%. Against the RPA at the same structures, 131 barriers of F, Cl, N₂ and the oxide ion differed by 8% in r²SCAN, 4% in HSE06, 5% in DD-PBE0 and 14% in HISS (root mean squares, over their mean of 1.3 eV). These defects' prefactors weren't tested, and nor was the harmonic approximation.", "lab_check": "We know of no measured barrier or rate that is surely this defect's, so these values are unchecked.", "cell": {"atoms": "In24 Ga24 Zn24 O96", "side_Å": 12.76, "film's_density_g/cm³": 5.88}, "site": "cell 4, site 88 (In2Ga), an O that was chosen at random, apart from its cell's others", "charges": [{"charge": "+1", "start": {"it_is": "a fluoride ion", "its_anions": [{"atom": "F", "its_metals_(and_how_many_O_each_has)": "Ga at 1.92 Å (3 O), In at 2.19 Å (5 O), In at 2.40 Å (5 O)", "Bader_charge_e": -0.79}]}, "search": "18 relaxations at neighbouring places, 21 NEBs and 17 saddles, some of which may be the same", "hops": [{"hop": "F moves to another place", "its_move_Å": 2.78, "its_metals": {"kept": "none", "lost": "In2Ga", "gained": "GaZn"}, "from_its_site_at_the_start_and_the_end_Å": [0.1, 2.8], "an_O_ends_within_1_Å_of_where_it_was": false, "saddles_on_the_way": 2, "film's_change": {"furthest_move": "F by 2.78 Å", "move_over_0.5_Å": "1 F, 2 O, 1 Ga and 1 In", "bonds_broken": "1 In–O and 1 Ga–O", "bonds_made": "1 In–O and 1 Ga–O"}, "saddle": {"its_unstable_mode_moves_most": "F", "its_anions": [{"atom": "F", "its_metals_(and_how_many_O_each_has)": "Zn at 1.96 Å (4 O), Ga at 2.09 Å (4 O)", "Bader_charge_e": -0.81}], "atoms_within_3.5_Å_of_the_moving_F_xyz": "F 0.00 0.00 0.00; Zn -1.08 -1.47 0.73; Ga 1.68 1.19 -0.34; O 0.73 1.49 -1.89; O 1.58 1.34 1.51; O 1.46 -2.08 0.95; O -2.04 0.47 -1.89; O -1.26 -0.45 2.49; O -1.16 -2.29 -1.30; O 3.13 -0.18 -0.21; In 2.54 -0.60 1.93; Ga -1.83 2.68 0.64; In 2.46 -2.06 -1.04; Ga -1.68 -1.16 -2.69; In -0.02 1.21 3.18; Ga -3.38 0.22 -0.67", "imaginary_wavenumber_cm⁻¹": 75}, "end": {"it_is": "a fluoride ion", "its_anions": [{"atom": "F", "its_metals_(and_how_many_O_each_has)": "Ga at 1.87 Å (3 O), Zn at 2.18 Å (5 O)", "Bader_charge_e": -0.8}]}, "end_over_the_start_eV": {"r²SCAN": 0.38, "HSE06": 0.4, "DD-PBE0": 0.41, "HISS": 0.46, "HSE06, relaxed": 0.39}, "barrier_eV": {"r²SCAN": 1.42, "HSE06": 1.43, "DD-PBE0": 1.43, "HISS": 1.48, "HSE06, relaxed": 1.41}, "barrier's_range_across_methods": {"eV": 0.08, "percent_of_their_mean": 5}, "zero-point_change_eV": -0.02, "rates": {"100 °C": {"prefactor_THz": 160.0, "log10_of_the_rate_per_second": {"r²SCAN": -4.9, "HSE06": -5.1, "DD-PBE0": -5.2, "HISS": -5.8, "HSE06, relaxed": -4.8}, "range_in_decades": 1.0}, "250 °C": {"prefactor_THz": 170.0, "log10_of_the_rate_per_second": {"r²SCAN": 0.6, "HSE06": 0.5, "DD-PBE0": 0.4, "HISS": -0.1, "HSE06, relaxed": 0.7}, "range_in_decades": 0.7}, "400 °C": {"prefactor_THz": 170.0, "log10_of_the_rate_per_second": {"r²SCAN": 3.6, "HSE06": 3.5, "DD-PBE0": 3.5, "HISS": 3.1, "HSE06, relaxed": 3.7}, "range_in_decades": 0.6}}}], "barriers_of_the_other_hops_that_were_found,_in_r²SCAN_at_the_lower_cutoff_eV": [1.91, 2.05, 2.94], "notes": ["r²SCAN's search also met a minimum 0.46 eV under the start, with the defect 2.5 Å away and 3 of the atoms moved by over 0.5 Å."]}], "note_on_the_runs": "A run of rough relaxations has up to four, with the time of all and the steps of the longest.", "run_times": ["rough r²SCAN relaxations of a search, in our DFT code, 5 runs (168 atoms): 289 to 1,007 s each on 4 vCPUs (AMD EPYC).", "rough r²SCAN bands, with their saddles and descents, in our DFT code, 21 runs (168 atoms): 174 to 3,601 s each on 4 vCPUs (AMD EPYC, AMD EPYC 9755, Intel Xeon).", "r²SCAN saddle search and single point, in our DFT code (168 atoms): 233 s on 8 vCPUs (Intel Xeon).", "single points in HSE06, DD-PBE0, HISS, with the search for lower states, in our DFT code, 2 runs (168 atoms): 38 to 42 s each on one H100.", "HSE06 saddle search and single point, in our DFT code (168 atoms): 30 s on one H100.", "r²SCAN relaxation and single point, in our DFT code (168 atoms): 176 s on 8 vCPUs (Intel Xeon).", "HSE06 relaxation and single point, in our DFT code (168 atoms): 23 s on one H100.", "the whole cell's rough r²SCAN force constants, by finite differences, in our DFT code, 2 runs (168 atoms): 196 to 253 s each on one H100."]}